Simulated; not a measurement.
{"formula": "K3TlCl4", "space_group": "I4/mmm", "property": "Bader charges", "method": {"name": "r²SCAN+rVV10, with Bader's analysis of the density", "program": "our DFT code", "known_error": "In our tests on over 100 crystals, our DFT code's and VASP's mean charges of an element differed by 0.01 e in the median, and by about 0.3 e at most, in perchlorates, where our DFT code's match a calculation with all the electrons."}, "notes": ["A Bader charge is not an oxidation state: in a salt it's usually smaller, and in an alloy it also counts how the atoms share the space.", "Our own script averages the atoms' charges, and gives any maximum of the density on a bond between two like atoms of a non-metal or metalloid to those atoms.", "The values leave out spin–orbit coupling.", "The remaining notes are on the crystal's structure and ground state.", "Without spin–orbit coupling, the gap in r²SCAN+rVV10 of a halide of Tl or Pb is typically about 10% too narrow.", "With spin–orbit coupling a gap in r²SCAN+rVV10 is usually too narrow, so it needn't be nearer the real one than the gap without."], "structure": {"cell": {"a": 6.27, "c": 12.548}, "sites": [["K", "2a", 0, 0, 0], ["K", "4d", 0, 0.5, 0.25], ["Tl", "2b", 0, 0, 0.5], ["Cl", "4c", 0, 0.5, 0], ["Cl", "4e", 0, 0, 0.2455]], "relaxed_in": "r²SCAN+rVV10", "starting_structure": "a guess, made by putting other elements into another crystal's structure, and relaxing or resizing it with learned potentials"}, "values": {"mean_charges_e": {"K": 0.85, "Tl": 0.7, "Cl": -0.81}, "mean_basin_volumes_Å3": {"K": 21.4, "Tl": 32.2, "Cl": 37.5}}, "ground_state": {"method": "r²SCAN+rVV10", "program": "our DFT code", "energy_above_hull_meV_per_atom": 9, "magnetic_order": "none"}, "run_times": {"this_property": ["Our DFT code, r²SCAN+rVV10 single point with Bader charges (8 atoms, 147 k-points): 18 s on 4 vCPUs (Intel Xeon)."]}}